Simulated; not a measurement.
{"material": "I4/mcm Zr₂Ni(110) on I4₁/amd NbBO₄(110)", "family": "metals on semiconductors and insulators", "design": {"substrate": "NbBO4", "film": "Zr2Ni", "fit": 1}, "method": "One abrupt interface between two stoichiometric slabs in vacuum, at 0 K, with the film strained to the substrate. Indices are on the axes of each space group's standard setting. Each crystal was relaxed beforehand in r²SCAN+rVV10 in VASP. The learned potential PET-MAD ranked its faces and endings, and with D3 chose the arrangement, and but for magnetic metals and some other magnets set the film's thinning and inner displacements and each slab's far face, which DFT holds as they are. r²SCAN+rVV10 in our DFT code (PAW, 480 eV, dipole correction) relaxed up to 6 Å on each side of the interface, and the same atoms of each slab alone, for up to three pairs of endings. The values are those of the pair with the highest work of separation less the cost of its two cuts, which is the potential's less what the bare slabs gain in DFT. Band edges are those of the unstrained bulk crystals in HSE06, plus any spin–orbit shift from r²SCAN in VASP, lined up by the atoms' potentials in each slab's middle, and followed to the interface along any field there.", "check_against_measurements": {"summary": "The barriers were compared with published measurements on 249 pairs, whatever face was measured and with a pair's two barriers related by its measured gap, and were 0.45 eV off for electrons and 0.53 for holes (root mean square), with the largest misses on wide gaps. Their differences between two substrates under one metal beat predicting none, though for electrons only narrowly without the gaps of over 5 eV, but those between two metals on one substrate didn't: they were 0.44 eV off against 0.38, though 70% of those measured at 0.2 eV or more had the right sign. The works were compared with those of 62 pairs, mostly from liquid drops on ceramics or glass and then raised by 28% (the median by which the solid metals' calculated surface energies exceed their liquids' measured surface tensions), and were 0.76 J/m² too high on average, most of all on nitrides, SiC and diamond, and their differences were worse than predicting none (1.04 against 0.54 J/m²). The dipole is unchecked. Where two metals' barriers were calculated to differ by 0.65 eV or more, the measured difference was typically a third of that, so a ranking of metals is the calculation's, and may not hold in real contacts. The 25 electron barriers that were calculated at 0.6 eV or less, with 1.5 eV or more for holes, were 0.5 eV too low on average. About a fifth of the library was added after this comparison: most of its magnets, ordered alloys and semimetals, every crystal of over 24 atoms, and those with Pr, Nd or a noble gas. Eleven electron barriers with those metals, seven of them Cr's, were then 0.77 eV off, or 0.43 without Cr on BN, which was 2.2 eV too low. Three more were stopped unfinished.", "properties": {"electron barrier": {"bar": "missed, with an error in a change of substrate of 0.63 eV, against a bar of 0.40 and 1.31 for predicting no change", "least_change_taken_as_resolved": "0.65 eV"}, "hole barrier": {"bar": "missed, with an error in a change of substrate of 0.80 eV, against a bar of 0.40 and 1.71 for predicting no change", "least_change_taken_as_resolved": "0.8 eV"}}, "failed": {"a barrier's change between two metals on one substrate": "an error of 0.44 eV, against a bar of 0.40 and 0.38 for predicting no change", "work of separation": "an error in a change of 1.04 J/m², against a bar of 0.45 and 0.54 for predicting no change"}}, "known_limit": "Against measurements of liquid metals on crystals with a gap, this method's works of separation did worse than predicting no change. They are those of ideal, clean faces, and can be many times the measured ones, above all on diamond, SiC and nitrides.", "warnings": ["Nothing tests how far the two crystals would react in time, or whether this interface could be grown. Other faces, endings or oxygen contents can give very different values."], "caution": "Some of these results are doubtful; see the notes after them.", "substrate": {"formula": "NbBO4", "space_group": "I4_1/amd", "lattice_lengths_A": [6.216, 6.216, 5.482], "face": "(110)", "cells_in_the_ending": 1, "outer_planes_before_relaxing": "O₂, NbB at 0.8 Å, O₂ at 1.6 Å, O₂ at 2.2 Å", "on_the_relaxed_bare_face": "each element's outermost atom lies at a depth of 0.0 Å for O, 1.4 Å for Nb and 1.6 Å for B", "hse06_gap_eV": 4.3, "r2scan_rvv10_gap_without_spin_orbit_coupling_eV": 3.18, "spin_orbit_coupling_included": true, "bare_ionisation_energy_eV": 10.27, "bare_electron_affinity_eV": 5.97}, "film": {"formula": "Zr2Ni", "space_group": "I4/mcm", "lattice_lengths_A": [6.451, 6.451, 5.235], "face": "(110)", "cells_in_the_ending": 1, "outer_planes_before_relaxing": "Zr₂, Zr at 1.5 Å, Ni₂ at 2.3 Å", "on_the_relaxed_bare_face": "each element's outermost atom lies at a depth of 0.0 Å for Zr and 2.1 Å for Ni", "note": "The lattice lengths are the unstrained crystal's, and the bare levels the strained film's.", "bare_work_function_eV": 3.51}, "fit": "1 cell of Zr₂Ni(110) on 1 of NbBO₄(110), with [1-11] along [1-1-1], in 24.1 Å² and 66 atoms; the film is strained by +4.2% and −3.2% in the plane and −0.5% along its normal", "values": {"electron_barrier_eV": 0.49, "hole_barrier_eV": 3.81, "work_of_separation_J_per_m2": 3.44, "shortest_distance_across_A": 2.1, "interface_dipole_eV": -2.96}, "standard_errors": {}, "definitions": {"electron_barrier_eV": "The substrate's conduction edge less the Fermi level.", "hole_barrier_eV": "The Fermi level less the substrate's valence edge.", "work_of_separation_J_per_m2": "The energy to part the interface into two relaxed slabs, with the film still strained.", "shortest_distance_across_A": "The shortest distance between an atom of the substrate and one of the film.", "interface_dipole_eV": "How far joining raises the film's levels against the substrate's, from where a common vacuum level puts them."}, "search": ["the learned potential PET-MAD, with D3's dispersion, relaxed 32 placings of 2 pairs of endings, and has a work of separation of 3.34 J/m² for this one", "NbBO₄ ends, before relaxing and in one cell of its face, in O₂, NbB at 0.8 Å, O₂ at 1.6 Å, O₂ at 2.2 Å", "Zr₂Ni ends, before relaxing and in one cell of its face, in Zr₂, Zr at 1.5 Å, Ni₂ at 2.3 Å"], "other_endings": ["in the same DFT with Zr₂Ni ending in Zr, Ni₂ at 0.8 Å, Zr at 1.6 Å, which ranks 1.08 J/m² behind: electron barrier 0.47 eV, hole barrier 3.84 eV, dipole −2.83 eV and work of separation 2.36 J/m², with a bare work function of 3.60 eV for Zr₂Ni and Ni–O nearest across (its joined cell's furthest atom, of O, moved 0.52 Å; less sure, for a rearranged bare slab)"], "bonding": "shortest distance across 2.10 Å (Zr–O, the film's atom first); contacts within 1.17 times their covalent radii and 0.7 Å of both atoms' shortest: Zr–O 16.6 per nm² at 2.10–2.31 Å, Zr–B 4.1 per nm² at 2.69 Å, Zr–Nb 4.1 per nm² at 3.79 Å", "structure": {"cell_A": [[5.18, 0.0, 0.0], [-2.279, 4.652, 0.0], [0.0, 0.0, 44.8]], "symbols": "O O Nb B O O O O Nb B O O O O Nb B O O O O Nb B O O O O Nb B O O O O Nb B O O O O Nb B O O O O Nb B O O Zr Ni Ni Zr Zr Zr Zr Ni Ni Zr Zr Zr Zr Ni Ni Zr Zr Zr", "substrate_atoms": 48, "positions_from_the_learned_potential_A": [[3.9, 1.04, 7.18], [-0.98, 3.6, 7.17], [2.59, 0.0, 8.15], [4.04, 2.32, 7.92], [2.8, 2.06, 8.78], [0.09, 2.6, 8.8], [1.19, 0.37, 9.5], [1.71, 4.28, 9.51], [1.45, 2.33, 10.26], [5.18, 0.0, 10.29], [-0.15, 1.22, 11.07], [3.06, 3.43, 11.06], [0.47, 3.43, 11.68], [2.43, 1.23, 11.68], [4.04, 2.33, 12.46], [0.31, 4.65, 12.46], [-0.86, 4.25, 13.25], [3.76, 0.4, 13.25], [2.62, 2.72, 13.87], [0.28, 1.93, 13.87], [-2.28, 4.65, 14.66], [1.45, 2.33, 14.66], [1.29, 3.55, 15.45], [1.61, 1.1, 15.45], [4.2, 1.1, 16.07], [-1.3, 3.55, 16.07], [2.59, 0.0, 16.86], [4.04, 2.33, 16.86], [2.87, 1.93, 17.64], [0.03, 2.72, 17.64], [1.17, 0.4, 18.27], [1.73, 4.25, 18.27], [1.45, 2.33, 19.06], [-2.28, 4.65, 19.06], [-0.16, 1.22, 19.86], [3.07, 3.43, 19.84], [0.48, 3.42, 20.5], [2.44, 1.21, 20.47], [4.03, 2.32, 21.23], [0.31, 4.65, 21.27], [-0.86, 4.27, 22.05], [3.73, 0.41, 22.1], [2.57, 2.73, 22.65], [0.2, 1.98, 22.74], [2.9, 4.61, 23.46], [1.43, 2.35, 23.38], [1.27, 3.51, 24.37], [1.58, 1.17, 24.24], [4.1, 1.24, 37.63], [0.37, 3.57, 36.99], [1.51, 1.24, 36.98], [2.96, 3.56, 36.17], [0.22, 2.01, 34.75], [2.8, 0.46, 34.75], [2.96, 3.56, 33.22], [1.51, 1.23, 32.45], [0.37, 3.56, 32.44], [4.1, 1.23, 31.67], [-0.91, 4.34, 30.16], [1.65, 2.79, 30.17], [4.09, 1.24, 28.66], [0.38, 3.56, 27.88], [1.52, 1.25, 27.85], [3.02, 3.62, 26.95], [0.14, 2.05, 25.72], [2.86, 0.43, 25.65]], "relaxed_positions_A": [[3.9, 1.04, 7.18], [-0.98, 3.6, 7.17], [2.59, 0.0, 8.15], [4.04, 2.32, 7.92], [2.8, 2.06, 8.78], [0.09, 2.6, 8.8], [1.19, 0.37, 9.5], [1.71, 4.28, 9.51], [1.45, 2.33, 10.26], [5.18, 0.0, 10.29], [-0.15, 1.22, 11.07], [3.06, 3.43, 11.06], [0.47, 3.43, 11.68], [2.43, 1.23, 11.68], [4.04, 2.33, 12.46], [0.31, 4.65, 12.46], [-0.86, 4.25, 13.25], [3.76, 0.4, 13.25], [2.62, 2.72, 13.87], [0.28, 1.93, 13.87], [-2.28, 4.65, 14.66], [1.45, 2.33, 14.66], [1.29, 3.55, 15.45], [1.61, 1.1, 15.45], [4.2, 1.1, 16.07], [-1.3, 3.55, 16.07], [2.59, 0.0, 16.86], [4.04, 2.33, 16.86], [2.87, 1.93, 17.64], [0.03, 2.72, 17.64], [1.17, 0.4, 18.27], [1.73, 4.25, 18.27], [1.45, 2.33, 19.06], [-2.28, 4.65, 19.06], [-0.16, 1.23, 19.85], [3.06, 3.43, 19.84], [0.48, 3.42, 20.49], [2.44, 1.22, 20.47], [4.04, 2.32, 21.25], [0.31, 4.65, 21.27], [-0.86, 4.26, 22.05], [3.73, 0.4, 22.08], [2.59, 2.71, 22.69], [0.21, 1.97, 22.71], [2.88, 4.61, 23.45], [1.42, 2.34, 23.4], [1.23, 3.51, 24.35], [1.54, 1.14, 24.27], [4.13, 1.25, 37.62], [0.39, 3.58, 36.98], [1.53, 1.26, 36.96], [2.98, 3.58, 36.15], [0.25, 2.03, 34.74], [2.82, 0.48, 34.74], [2.99, 3.58, 33.21], [1.54, 1.25, 32.43], [0.4, 3.58, 32.43], [4.13, 1.25, 31.65], [-0.89, 4.35, 30.16], [1.68, 2.8, 30.16], [4.12, 1.24, 28.67], [0.43, 3.56, 27.89], [1.56, 1.27, 27.85], [3.06, 3.6, 27.1], [0.15, 2.02, 25.75], [2.88, 0.39, 25.7]], "largest_force_eV_per_A": 0.029}, "notes_on_the_results": {"warnings": ["Alone, the slab of NbBO₄ has rearranged, moving an atom of O by 1.3 Å. Its bare levels are that slab's, and the work is measured against it."]}, "run_times": ["structure search with the learned potential PET-MAD and D3 (66 atoms): 236 s on 16 vCPUs (Intel Xeon).", "r²SCAN+rVV10 potentials and edges of a bulk crystal in our DFT code (12 atoms): 6 s on 16 vCPUs (AMD EPYC).", "HSE06 band edges of a bulk crystal in our DFT code (12 atoms): 11 s on 16 vCPUs (AMD EPYC).", "r²SCAN+rVV10 relaxation of a slab in our DFT code, 5 runs (18 to 66 atoms): 37 to 662 s each on 16 vCPUs (AMD EPYC, Intel Xeon).", "r²SCAN+rVV10 single point of a slab in our DFT code, 5 runs (18 to 66 atoms): 31 to 190 s each on 16 vCPUs (AMD EPYC, Intel Xeon)."]}